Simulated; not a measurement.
{"property": "the segregation of a surface solute to a step, and its effect on the step's energy", "crystal": "bcc Mo", "terrace": "(110)", "step": "the step along [1-11]", "guest": "Sb", "series": ["Solutes at the step along [1-11] on Mo(110), by the guest", "Sb as a solute at steps, by the surface and its step"], "method": "Plane-wave PAW DFT in VASP 6.6.1, in r²SCAN+rVV10, PBEsol and RPBE, with the datasets Mo_pv and Sb (made for PBE), a cutoff of 400 eV and 0.3 eV of first-order Methfessel–Paxton smearing, from which the energies are extrapolated to none. In rVV10, b is 11.95. PBEsol relaxed the atoms, keeping their symmetry, until no force passed 0.018 eV/Å, with rough real-space projectors and 8 k-points in the whole zone. Each method's energy is a single point on that structure, stretched to the method's own bulk lattice, on 18 k-points in PBEsol and as dense a mesh in the others. The runs have no spin. There is no spin–orbit, zero-point or thermal term. No reconstruction was tried, though some real faces and edges have one. The slab is a (5 4 -1) vicinal face of 69 atoms, about 5 layers thick with its lowest 33 atoms held, whose terraces are 11.5 Å wide. It has one guest in each 8.1 Å along the steps. All sites share that cell and k-mesh, and the single points have a dipole correction.", "definitions": "The guest took the place of one Mo atom in the top layer: in the terrace's middle, in the step's edge, or in its foot, which is the lower terrace's first bare row. It was also added against the step, where the next row would begin, and in each sort of hollow in the terrace's middle. Those slabs have one more Mo atom, which is counted at the bulk metal's energy, as if it came from a kink. Deeper sites, kinks and pairs of guests weren't tried, and any of them may lie lower. The binding is the lowest energy in the terrace's middle less the lowest at the step, so a positive one means that the guest gathers at steps. The ratio of occupancies is the Boltzmann factor of that alone, for dilute guests in equilibrium. The change in the step's energy is for moving one guest from the terraces to each 8.1 Å of step. Distances are PBEsol's, with the edge and the terrace's plane taken at the unrelaxed sites, and neighbours' coordinates are along the step, across it towards the lower terrace, and up from the terrace. A change in the work function is from the clean slab's, is converged only to about 0.04 eV, and is left out where a run's density hadn't settled enough for that.", "known_errors": "This method missed our check against 30 observations of whether a guest gathers at steps, which asked it to beat always guessing steps. The sign of r²SCAN+rVV10's binding was right in 27 of the 29 that it was run on, and PBEsol's and RPBE's in 28 of 30, exactly as many as by that guess. Every wrong sign was that of a binding within about 0.06 eV of zero, and r²SCAN+rVV10's for Fe in Pt compared unlike magnetic states. The test is weak: only two of the observed guests stay on terraces, several were seen as rows and not as single atoms, and it doesn't test the binding's size. Those counts are for our usual k-mesh. On a denser one, r²SCAN+rVV10's binding of S on Cu(100) goes from just under zero to 0.02 eV, which makes that sign wrong too. The cell's size is the largest numerical error that we found. In PBEsol tests of guests on Cu, Mo and Ru, terraces about 1.5 times as wide moved the binding by 0.01 to 0.12 eV, which is 5 to 40% of those over 0.1 eV. From five to seven layers, that of Cu in Mo ranged from 0.30 to 0.35 eV. From five to eight, that of In in Cu fell from 0.13 to 0.09 eV, though on a denser k-mesh only from 0.11 to 0.10. Denser meshes moved four guests' bindings by at most 0.02 eV (17%), but that of S on a thinner slab of Cu(100) from 0.03 to 0.06 eV. For 40 guests on Cu and Ag that we chose for their sensitivity to the mesh, one 1.4 times as dense each way as our usual one moved the bindings by a median of 0.03 eV and by at most 0.05 eV, and those over 0.1 eV by 4 to 30%. On Al, a mesh 1.7 times as dense each way as our usual one moved them by up to 0.05 eV, which took that of Ag from 0.25 to 0.20 eV (20%). Relaxing in each method moved those of In and O on Cu, which have no spin, by under 0.01 eV (5%). In r²SCAN+rVV10 it lowered that of Mo in Cu, whose moment differs between methods, by 0.03 eV (19%). Randomly moved starts found no lower site in four cases.", "binding_to_the_step_eV": {"r²SCAN+rVV10": 0.55, "PBEsol": 0.49, "RPBE": 0.49}, "agreement": "The methods agree on its sign, and their range is 12% of their mean.", "energies_relative_to_that_in_the_terrace_eV": {"in the edge": {"r²SCAN+rVV10": -0.55, "PBEsol": -0.49, "RPBE": -0.49}, "in the foot": {"r²SCAN+rVV10": 1.49, "PBEsol": 1.38, "RPBE": 1.31}, "added against the step": {"r²SCAN+rVV10": -0.4, "PBEsol": -0.34, "RPBE": -0.39}, "added on the terrace": {"r²SCAN+rVV10": 0.22, "PBEsol": 0.3, "RPBE": 0.11}}, "lowest_at_the_step": {"r²SCAN+rVV10": "in the edge", "PBEsol": "in the edge", "RPBE": "in the edge"}, "check_of_the_k_mesh": "On the relaxations' mesh, which is about 1.5 times as coarse each way, PBEsol's binding changes by +14 meV (3%), and its energies relative to the terrace by up to 43 meV. The values' own mesh usually errs by much less.", "log10_of_the_ratio_of_the_best_step_site's_occupancy_to_the_best_terrace_site's": {"25 °C": {"r²SCAN+rVV10": 9.2, "PBEsol": 8.2, "RPBE": 8.3}, "200 °C": {"r²SCAN+rVV10": 5.8, "PBEsol": 5.2, "RPBE": 5.2}, "400 °C": {"r²SCAN+rVV10": 4.1, "PBEsol": 3.6, "RPBE": 3.7}}, "change_in_the_step's_energy_at_this_coverage_meV_per_ang": {"r²SCAN+rVV10": -67, "PBEsol": -60, "RPBE": -59}, "clean_step_energy_from_thicker_slabs_meV_per_ang": {"r²SCAN+rVV10": 179, "PBEsol": 168, "RPBE": 142}, "sites": [{"site": 1, "place": "in the terrace", "nearest_atoms": "6 Mo of the terrace at 2.82 to 3.18 Å and 2 Mo beneath the surface at 3.07 Å", "above_the_terrace's_plane_ang": 0.42, "energy_relative_to_that_in_the_terrace_eV": {"r²SCAN+rVV10": 0.0, "PBEsol": 0.0, "RPBE": 0.0}, "neighbours_from_the_guest_ang": ["Mo 2.77 0.05 -0.53", "Mo -2.77 -0.03 -0.53", "Mo -0.93 -2.62 -0.52", "Mo 1.01 2.59 -0.56", "Mo -0.89 1.27 -2.65", "Mo 0.91 -1.27 -2.64", "Mo -1.76 2.49 -0.53", "Mo 1.83 -2.55 -0.50", "Mo -1.79 -1.27 -2.63", "Mo 1.81 1.27 -2.64"]}, {"site": 2, "place": "in the edge", "nearest_atoms": "2 Mo of the edge at 2.75 to 2.82 Å, 1 Mo beneath the surface at 2.92 Å, 2 Mo of the foot at 2.92 to 3.14 Å and 2 Mo of the terrace at 2.94 to 3.14 Å", "beyond_the_edge_ang": 0.09, "above_the_edge_ang": 0.23, "energy_relative_to_that_in_the_terrace_eV": {"r²SCAN+rVV10": -0.55, "PBEsol": -0.49, "RPBE": -0.49}, "change_in_the_work_function_eV": {"PBEsol": 0.01}, "neighbours_from_the_guest_ang": ["Mo 2.71 -0.20 -0.42", "Mo -2.78 -0.23 -0.44", "Mo -1.06 1.22 -2.43", "Mo 0.76 -1.37 -2.47", "Mo -1.07 -2.72 -0.37", "Mo 1.67 -2.64 -0.34", "Mo 1.66 1.20 -2.39", "Mo -1.94 -1.36 -2.47"]}, {"site": 3, "place": "in the foot", "nearest_atoms": "2 Mo of the terrace at 2.68 to 2.79 Å, 2 Mo of the edge at 2.69 to 2.81 Å and 2 Mo of the foot at 2.88 to 3.10 Å", "beyond_the_edge_ang": 1.93, "above_the_edge_ang": -1.08, "energy_relative_to_that_in_the_terrace_eV": {"r²SCAN+rVV10": 1.49, "PBEsol": 1.38, "RPBE": 1.31}, "neighbours_from_the_guest_ang": ["Mo 1.21 2.04 -1.25", "Mo 1.22 -2.18 0.99", "Mo -1.61 1.92 -1.23", "Mo -1.65 -2.10 0.89", "Mo -2.58 -0.64 -1.10", "Mo 2.84 -0.62 -1.09", "Mo -0.71 0.63 -3.31", "Mo -0.72 -3.17 -1.14"]}, {"site": 4, "place": "added against the step", "nearest_atoms": "2 Mo of the foot at 2.77 to 3.07 Å, 2 Mo of the terrace at 2.81 to 3.14 Å and 2 Mo of the edge at 2.84 to 3.14 Å", "beyond_the_edge_ang": 2.54, "above_the_edge_ang": 0.02, "energy_relative_to_that_in_the_terrace_eV": {"r²SCAN+rVV10": -0.4, "PBEsol": -0.34, "RPBE": -0.39}, "neighbours_from_the_guest_ang": ["Mo 0.90 -1.28 -2.29", "Mo -0.94 1.33 -2.29", "Mo -0.97 -2.66 -0.18", "Mo -1.84 -1.20 -2.14", "Mo 1.79 -2.57 -0.18", "Mo 1.78 1.29 -2.24"]}, {"site": 5, "place": "added on the terrace", "nearest_atoms": "4 Mo of the terrace at 2.69 to 3.03 Å", "above_the_terrace's_plane_ang": 2.05, "energy_relative_to_that_in_the_terrace_eV": {"r²SCAN+rVV10": 0.22, "PBEsol": 0.3, "RPBE": 0.11}, "neighbours_from_the_guest_ang": ["Mo -0.97 1.30 -2.14", "Mo 0.94 -1.38 -2.13", "Mo 1.77 1.23 -2.07", "Mo -1.79 -1.31 -2.07"]}], "clean_slab_in_PBEsol": {"work_function_eV": 4.45, "atom_of_the_terrace": {"neighbours_within_3.3_ang": 10, "filled_d_states'_centre_relative_to_the_Fermi_level_eV": -2.32}, "atom_of_the_foot": {"neighbours_within_3.3_ang": 12, "filled_d_states'_centre_relative_to_the_Fermi_level_eV": -2.53}, "atom_of_the_edge": {"neighbours_within_3.3_ang": 8, "filled_d_states'_centre_relative_to_the_Fermi_level_eV": -2.2}}, "bulk_lattices_ang": {"r²SCAN+rVV10": {"a": 3.149}, "PBEsol": {"a": 3.128}, "RPBE": {"a": 3.174}}, "doubts": ["Some of these results are doubtful; see the notes after them."], "notes_on_the_results": {"doubts": ["The guest that began in the foot moved by 1.2 Å, and so has largely left that site."]}, "run_times": ["r²SCAN+rVV10 fit of a bulk lattice, in VASP (1 atoms): 108 s on 16 vCPUs (AMD EPYC).", "PBEsol fit of a bulk lattice, in VASP (1 atoms): 34 s on 16 vCPUs (AMD EPYC).", "RPBE fit of a bulk lattice, in VASP (1 atoms): 27 s on 16 vCPUs (Intel Xeon).", "PBEsol relaxation of a slab, in VASP (23 atoms): 602 s on 16 vCPUs (AMD EPYC).", "PBEsol relaxation of a slab, in VASP, 5 runs (69 to 70 atoms): 904 to 4,299 s each on 32 vCPUs (AMD EPYC).", "PBEsol single point of a slab, in VASP, 7 runs (69 to 70 atoms): 595 to 1,593 s each on 32 vCPUs (AMD EPYC, Intel Xeon).", "r²SCAN+rVV10 single point of a slab, in VASP, 5 runs (69 to 70 atoms): 1,400 to 2,221 s each on 32 vCPUs (AMD EPYC).", "RPBE single point of a slab, in VASP, 5 runs (69 to 70 atoms): 818 to 1,303 s each on 32 vCPUs (AMD EPYC, Intel Xeon)."]}